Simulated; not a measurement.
{"formula": "BiTaF8", "space_group": "P2_1/m", "property": "band gap", "method": {"name": "HSE06, without phonons or spin–orbit coupling, but for the values that name the coupling", "program": "dft", "known_error": "We have no test on such crystals, and in our tests on other compounds of early transition metals HSE06 was usually wider than the measured gap, mostly an edge of absorption, by 0.4 to 1.0 eV."}, "notes": ["HSE06's band edges were sought on its k-mesh, at points where the ground state's bands lie at or near their edges, and where its own levels pointed to a narrower gap. So a place that symmetry doesn't fix is usually taken from those bands, and is only rough.", "The change that spin–orbit coupling makes to the gap is from HSE06 made self-consistent with it.", "Coordinates of k are in the reciprocal axes of the conventional cell."], "values": {"band_gap_eV": 6.21, "gap_type": "indirect", "valence_top_at": "zone-boundary point k = (0.5, 0, 0)", "conduction_bottom_at": "near k = (0.21, 0, −0.14)", "least_direct_gap_eV": 6.29, "least_direct_gap_at": "near k = (0.33, 0, −0.12)", "band_gap_with_spin_orbit_eV": 5.73, "least_direct_gap_with_spin_orbit_eV": 5.79}, "structure": {"cell": {"a": 6.305, "b": 6.737, "c": 7.089, "beta": 104.58}, "sites": [["Bi", "2e", 0.0712, 0.25, 0.4247], ["Ta", "2e", 0.6896, 0.25, 0.8152], ["F", "2e", 0.4525, 0.25, 0.9244], ["F", "2e", 0.5016, 0.25, 0.5605], ["F", "2e", 0.8842, 0.25, 0.0727], ["F", "2e", 0.9575, 0.25, 0.7157], ["F", "4f", 0.196, 0.5338, 0.6097], ["F", "4f", 0.2777, 0.029, 0.2019]], "relaxed_in": "r²SCAN+rVV10", "starting_structure": "a guess, made by putting other elements into another crystal's structure, and relaxing or resizing it with learned potentials"}, "ground_state": {"method": "r²SCAN+rVV10", "program": "dft", "energy_above_hull_meV_per_atom": 10, "band_gap_eV": 5.15, "band_gap_with_spin_orbit_eV": 4.76, "magnetic_order": "none"}, "run_times": {"this_property": ["HSE06 single point with band energies, 2 runs (20 atoms): 20 s (18 k-points, bands at 4 k-points) and 29 s (3×3×3 k-mesh, bands at 9 k-points) on 16 vCPUs (AMD EPYC).", "HSE06+SOC single point with band energies (20 atoms, 18 k-points, bands at 4 k-points): 78 s on 32 vCPUs (AMD EPYC).", "Together these used 55 vCPU-minutes."]}}